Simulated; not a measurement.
{"material": "Cmcm La₃TaO₇(001) on F-43m GaP(110)", "family": "junctions of semiconductors and insulators", "design": {"substrate": "GaP", "film": "La3TaO7", "fit": 1}, "method": "One abrupt interface between two stoichiometric slabs in vacuum, at 0 K, with the film strained to the substrate. Indices are on the axes of each space group's standard setting. Each crystal was relaxed beforehand in r²SCAN+rVV10 in VASP. The learned potential PET-MAD ranked its faces and endings, and with D3 chose the arrangement, and but for magnetic metals and some other magnets set the film's thinning and inner displacements and each slab's far face, which DFT holds as they are. r²SCAN+rVV10 in our DFT code (PAW, 480 eV, dipole correction) relaxed up to 6 Å on each side of the interface, and the same atoms of each slab alone, for up to three pairs of endings. The values are those of the pair with the highest work of separation less the cost of its two cuts, which is the potential's less what the bare slabs gain in DFT. Band edges are those of the unstrained bulk crystals in HSE06, plus any spin–orbit shift from r²SCAN in VASP, lined up by the atoms' potentials in each slab's middle, and followed to the interface along any field there.", "check_against_measurements": {"summary": "The valence offsets were compared with published measurements on 103 pairs, whatever face was measured, and the conduction offsets on 40, many of them derived from measured gaps. They were 0.91 and 0.93 eV off (root mean square). Half of the valence offsets were within 0.38 eV, but 19 missed by over 1 eV, and the worst by 3.9 eV. Sorted afterwards, those with a face that is said to be made neutral by a partly filled plane, or with a warning of a field, did no better than predicting no change, and those with a gap of over 6 eV were about 1.2 eV off. The work and the dipole are unchecked. About a fifth of the library was added after this comparison: most of its magnets, ordered alloys and semimetals, every crystal of over 24 atoms, and those with Pr, Nd or a noble gas.", "properties": {"valence offset": {"bar": "missed, with a mean error in a change of 0.92 eV, against a bar of 0.35 and 1.76 for predicting no change", "least_change_taken_as_resolved": "0.95 eV"}, "conduction offset": {"bar": "missed, with a mean error in a change of 0.70 eV, against a bar of 0.35 and 1.42 for predicting no change", "least_change_taken_as_resolved": "0.95 eV"}}}, "known_limit": "Our DFT code often warns that a k-mesh, which is shifted off Γ, lacks the crystal's symmetry. For 107 bulk crystals with that warning, the HSE06 gaps were within 0.1 eV of VASP's. Its effect on the slabs is untested.", "warnings": ["Nothing tests how far the two crystals would react in time, or whether this interface could be grown. Other faces, endings or oxygen contents can give very different values."], "caution": "Some of these results are doubtful; see the notes after them.", "substrate": {"formula": "GaP", "space_group": "F-43m", "lattice_lengths_A": [5.434, 5.434, 5.434], "face": "(110)", "cells_in_the_ending": 1, "outer_planes_before_relaxing": "GaP, GaP at 1.9 Å", "on_the_relaxed_bare_face": "each element's outermost atom lies at a depth of 0.0 Å for P and 0.6 Å for Ga", "hse06_gap_eV": 2.21, "r2scan_rvv10_gap_without_spin_orbit_coupling_eV": 1.79, "spin_orbit_coupling_included": true, "bare_ionisation_energy_eV": 5.75, "bare_electron_affinity_eV": 3.54}, "film": {"formula": "La3TaO7", "space_group": "Cmcm", "lattice_lengths_A": [11.17, 7.529, 7.749], "face": "(001)", "cells_in_the_ending": 1, "outer_planes_before_relaxing": "LaTaO₂, O₂ at 0.5 Å, La₂O₃ at 2.2 Å", "on_the_relaxed_bare_face": "each element's outermost atom lies at a depth of 0.0 Å for O, 0.4 Å for La and 0.7 Å for Ta", "note": "The lattice lengths are the unstrained crystal's, and the bare levels the strained film's.", "hse06_gap_eV": 4.93, "r2scan_rvv10_gap_without_spin_orbit_coupling_eV": 3.94, "spin_orbit_coupling_included": true, "bare_ionisation_energy_eV": 6.46, "bare_electron_affinity_eV": 1.53}, "fit": "1 cell of La₃TaO₇(001) on 2 of GaP(110), with [1-10] along [1-1-2], in 41.8 Å² and 95 atoms; the film is strained by +2.1% and −2.7% in the plane and +0.9% along its normal", "values": {"valence_offset_eV": -2.82, "conduction_offset_eV": -0.11, "work_of_separation_J_per_m2": 1.32, "shortest_distance_across_A": 1.94, "interface_dipole_eV": -2.12, "alignment": "between types I and II, as the two conduction edges are nearly level"}, "standard_errors": {}, "definitions": {"valence_offset_eV": "The film's valence edge less the substrate's.", "conduction_offset_eV": "The film's conduction edge less the substrate's.", "work_of_separation_J_per_m2": "The energy to part the interface into two relaxed slabs, with the film still strained.", "shortest_distance_across_A": "The shortest distance between an atom of the substrate and one of the film.", "interface_dipole_eV": "How far joining raises the film's levels against the substrate's, from where a common vacuum level puts them."}, "search": ["the learned potential PET-MAD, with D3's dispersion, relaxed 32 placings of 2 pairs of endings, and has a work of separation of 1.24 J/m² for this one", "GaP ends, before relaxing and in one cell of its face, in GaP, GaP at 1.9 Å", "La₃TaO₇ ends, before relaxing and in one cell of its face, in LaTaO₂, O₂ at 0.5 Å, La₂O₃ at 2.2 Å"], "other_endings": ["in the same DFT with La₃TaO₇ ending in La₂O₃, LaTaO₂ at 1.8 Å, O₂ at 2.2 Å, which ranks 0.32 J/m² behind: valence offset −2.62 eV, conduction offset +0.09 eV, dipole −3.41 eV and work of separation 1.06 J/m², with a bare ionisation energy of 4.96 eV for La₃TaO₇ and O–Ga nearest across (its joined cell's furthest atom, of O, moved 0.83 Å)"], "bonding": "shortest distance across 1.94 Å (O–Ga, the film's atom first); contacts within 1.17 times their covalent radii and 0.7 Å of both atoms' shortest: O–Ga 4.8 per nm² at 1.94 Å, Ta–P 2.4 per nm² at 2.71 Å, La–P 2.4 per nm² at 2.89 Å", "structure": {"cell_A": [[3.843, 5.434, 0.0], [-3.843, 5.434, 0.0], [0.0, 0.0, 50.4]], "symbols": "Ga P Ga P Ga P Ga P Ga P Ga P Ga P Ga P Ga P Ga P Ga P Ga P Ga P Ga P Ga P Ga P Ga P Ga P Ga P Ga P La La O O O O O La Ta O O La La O O O O O La Ta O O La La O O O O O La Ta O O La La O O O O O La Ta O O La La O O O O O La Ta O O", "substrate_atoms": 40, "positions_from_the_learned_potential_A": [[-1.93, 7.77, 7.25], [-0.01, 1.2, 6.65], [-0.0, 0.0, 8.7], [1.92, 4.08, 8.79], [-1.92, 8.14, 10.72], [-0.0, 1.34, 10.68], [0.0, 0.0, 12.62], [1.92, 4.08, 12.62], [1.92, 2.72, 14.54], [-0.0, 1.36, 14.54], [0.0, 0.0, 16.46], [1.92, 4.08, 16.46], [1.92, 2.72, 18.38], [-0.0, 1.36, 18.38], [-0.0, 0.01, 20.32], [1.92, 4.08, 20.25], [-1.92, 8.13, 22.12], [-0.01, 1.37, 22.24], [3.77, 5.34, 24.12], [1.92, 3.99, 24.01], [1.92, 7.77, 7.25], [-0.01, 6.64, 6.65], [-0.0, 5.44, 8.7], [-1.92, 4.08, 8.79], [1.92, 8.14, 10.72], [-0.0, 6.77, 10.68], [0.0, 5.43, 12.62], [-1.92, 4.08, 12.62], [-1.92, 2.72, 14.54], [-0.0, 6.79, 14.54], [0.0, 5.43, 16.46], [-1.92, 4.08, 16.46], [-1.92, 2.72, 18.38], [-0.0, 6.79, 18.38], [0.01, 5.44, 20.32], [-1.92, 4.09, 20.3], [-1.91, 2.76, 22.23], [0.02, 6.8, 22.24], [0.08, 5.35, 24.12], [-1.92, 4.04, 24.22], [0.34, 5.32, 43.67], [0.34, 9.91, 43.67], [1.38, 7.62, 43.75], [-1.79, 5.98, 43.68], [2.05, 3.82, 43.67], [-0.43, 3.54, 42.13], [-0.43, 0.83, 42.12], [-2.16, 7.61, 41.93], [1.96, 7.62, 41.9], [0.62, 6.2, 41.56], [0.62, 9.04, 41.56], [-0.38, 4.66, 39.88], [3.46, 5.14, 39.88], [-1.44, 2.19, 39.9], [1.71, 3.59, 39.91], [-2.13, 6.21, 39.91], [0.5, 6.25, 38.21], [0.47, 8.97, 38.2], [-1.94, 7.62, 37.96], [1.9, 7.62, 37.96], [-0.54, 3.56, 37.71], [-0.5, 0.83, 37.72], [0.32, 5.14, 36.01], [0.32, 10.09, 36.01], [1.45, 7.62, 36.01], [-1.76, 6.2, 36.01], [2.08, 3.6, 36.01], [-0.54, 3.56, 34.3], [-0.5, 0.83, 34.3], [-1.94, 7.62, 34.05], [1.9, 7.62, 34.05], [0.5, 6.25, 33.8], [0.47, 8.97, 33.81], [-0.35, 4.66, 32.1], [3.49, 5.14, 32.1], [-1.48, 2.19, 32.1], [1.72, 3.6, 32.1], [-2.11, 6.19, 32.1], [0.53, 6.22, 30.41], [0.52, 8.94, 30.1], [-2.02, 7.64, 30.17], [1.89, 7.59, 30.09], [-0.52, 3.53, 29.9], [-0.32, 0.9, 30.1], [0.12, 5.09, 28.17], [-0.08, 10.53, 28.11], [1.88, 6.91, 28.15], [-1.89, 6.25, 28.17], [1.95, 3.65, 28.24], [-0.41, 3.29, 26.79], [-0.42, 0.9, 25.74], [-1.87, 7.7, 26.34], [1.94, 7.71, 26.26], [0.4, 6.34, 25.73], [0.42, 8.72, 26.76]], "relaxed_positions_A": [[-1.93, 7.77, 7.25], [-0.01, 1.2, 6.65], [-0.0, 0.0, 8.7], [1.92, 4.08, 8.79], [-1.92, 8.14, 10.72], [-0.0, 1.34, 10.68], [0.0, 0.0, 12.62], [1.92, 4.08, 12.62], [1.92, 2.72, 14.54], [0.0, 1.36, 14.54], [0.0, 0.0, 16.46], [1.92, 4.08, 16.46], [1.92, 2.72, 18.38], [0.0, 1.36, 18.38], [-0.01, 0.01, 20.32], [1.92, 4.08, 20.26], [-1.92, 8.13, 22.14], [-0.01, 1.36, 22.26], [3.77, 5.34, 24.13], [1.92, 4.0, 24.03], [1.92, 7.77, 7.25], [-0.01, 6.64, 6.65], [-0.0, 5.44, 8.7], [-1.92, 4.08, 8.79], [1.92, 8.14, 10.72], [-0.0, 6.77, 10.68], [0.0, 5.43, 12.62], [-1.92, 4.08, 12.62], [-1.92, 2.72, 14.54], [0.0, 6.79, 14.54], [0.0, 5.43, 16.46], [-1.92, 4.08, 16.46], [-1.92, 2.72, 18.38], [0.0, 6.79, 18.38], [0.01, 5.44, 20.32], [-1.92, 4.09, 20.3], [-1.92, 2.76, 22.24], [0.01, 6.8, 22.25], [0.07, 5.35, 24.13], [-1.92, 4.04, 24.24], [0.35, 5.31, 43.69], [0.35, 9.91, 43.69], [1.39, 7.62, 43.77], [-1.79, 5.97, 43.7], [2.06, 3.82, 43.7], [-0.42, 3.53, 42.15], [-0.42, 0.82, 42.15], [-2.15, 7.61, 41.95], [1.97, 7.61, 41.92], [0.63, 6.19, 41.58], [0.63, 9.03, 41.58], [-0.37, 4.66, 39.9], [3.47, 5.13, 39.9], [-1.43, 2.18, 39.92], [1.72, 3.58, 39.93], [-2.12, 6.2, 39.93], [0.51, 6.24, 38.23], [0.47, 8.96, 38.23], [-1.93, 7.61, 37.98], [1.91, 7.61, 37.98], [-0.53, 3.55, 37.73], [-0.49, 0.82, 37.74], [0.33, 5.14, 36.03], [0.33, 10.08, 36.03], [1.46, 7.61, 36.03], [-1.75, 6.2, 36.03], [2.08, 3.6, 36.03], [-0.53, 3.55, 34.32], [-0.49, 0.83, 34.32], [-1.93, 7.61, 34.07], [1.91, 7.61, 34.07], [0.51, 6.24, 33.82], [0.48, 8.96, 33.83], [-0.34, 4.65, 32.12], [3.5, 5.13, 32.12], [-1.47, 2.18, 32.12], [1.73, 3.59, 32.12], [-2.1, 6.19, 32.12], [0.5, 6.23, 30.42], [0.48, 8.93, 30.15], [-1.93, 7.63, 30.19], [1.9, 7.59, 30.12], [-0.59, 3.57, 29.91], [-0.33, 0.92, 30.12], [0.12, 5.08, 28.17], [-0.07, 10.54, 28.13], [1.87, 6.93, 28.17], [-1.88, 6.26, 28.18], [1.96, 3.65, 28.26], [-0.41, 3.28, 26.79], [-0.42, 0.9, 25.77], [-1.86, 7.71, 26.35], [1.94, 7.69, 26.28], [0.41, 6.36, 25.75], [0.43, 8.73, 26.76]], "largest_force_eV_per_A": 0.063}, "notes_on_the_results": {"warnings": ["Alone, the slab of La₃TaO₇ has rearranged, moving an atom of O by 1.7 Å. Its bare levels are that slab's, and the work is measured against it."]}, "run_times": ["structure search with the learned potential PET-MAD and D3 (95 atoms): 267 s on 16 vCPUs (Intel Xeon).", "r²SCAN+rVV10 potentials and edges of a bulk crystal in our DFT code, 2 runs (2 to 22 atoms): 3 to 7 s each on 16 vCPUs (AMD EPYC).", "HSE06 band edges of a bulk crystal in our DFT code (2 atoms): 8 s on 16 vCPUs (Intel Xeon).", "HSE06 band edges of a bulk crystal in our DFT code (22 atoms): 7 s on 60 vCPUs (AMD EPYC).", "r²SCAN+rVV10 relaxation of a slab in our DFT code, 5 runs (40 to 95 atoms): 71 to 935 s each on 16 vCPUs (Intel Xeon).", "r²SCAN+rVV10 single point of a slab in our DFT code, 5 runs (40 to 95 atoms): 27 to 316 s each on 16 vCPUs (Intel Xeon)."]}